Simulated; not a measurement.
{"material": "Fm-3m Cu(111) on R-3c Ga₂O₃(0001)", "family": "metals on semiconductors and insulators", "design": {"substrate": "Ga2O3 R-3c", "film": "Cu", "fit": 1}, "method": "One abrupt interface between two stoichiometric slabs in vacuum, at 0 K, with the film strained to the substrate. Indices are on the axes of each space group's standard setting. Each crystal was relaxed beforehand in r²SCAN+rVV10 in VASP. The learned potential PET-MAD ranked its faces and endings, and with D3 chose the arrangement, and but for magnetic metals and some other magnets set the film's thinning and inner displacements and each slab's far face, which DFT holds as they are. r²SCAN+rVV10 in our DFT code (PAW, 480 eV, dipole correction) relaxed up to 6 Å on each side of the interface, and the same atoms of each slab alone, for up to three pairs of endings. The values are those of the pair with the highest work of separation less the cost of its two cuts, which is the potential's less what the bare slabs gain in DFT. Band edges are those of the unstrained bulk crystals in HSE06, plus any spin–orbit shift from r²SCAN in VASP, lined up by the atoms' potentials in each slab's middle, and followed to the interface along any field there.", "check_against_measurements": {"summary": "The barriers were compared with published measurements on 249 pairs, whatever face was measured and with a pair's two barriers related by its measured gap, and were 0.45 eV off for electrons and 0.53 for holes (root mean square), with the largest misses on wide gaps. Their differences between two substrates under one metal beat predicting none, though for electrons only narrowly without the gaps of over 5 eV, but those between two metals on one substrate didn't: they were 0.44 eV off against 0.38, though 70% of those measured at 0.2 eV or more had the right sign. The works were compared with those of 62 pairs, mostly from liquid drops on ceramics or glass and then raised by 28% (the median by which the solid metals' calculated surface energies exceed their liquids' measured surface tensions), and were 0.76 J/m² too high on average, most of all on nitrides, SiC and diamond, and their differences were worse than predicting none (1.04 against 0.54 J/m²). The dipole is unchecked. Where two metals' barriers were calculated to differ by 0.65 eV or more, the measured difference was typically a third of that, so a ranking of metals is the calculation's, and may not hold in real contacts. The 25 electron barriers that were calculated at 0.6 eV or less, with 1.5 eV or more for holes, were 0.5 eV too low on average. About a fifth of the library was added after this comparison: most of its magnets, ordered alloys and semimetals, every crystal of over 24 atoms, and those with Pr, Nd or a noble gas. Eleven electron barriers with those metals, seven of them Cr's, were then 0.77 eV off, or 0.43 without Cr on BN, which was 2.2 eV too low. Three more were stopped unfinished.", "properties": {"electron barrier": {"bar": "missed, with an error in a change of substrate of 0.63 eV, against a bar of 0.40 and 1.31 for predicting no change", "least_change_taken_as_resolved": "0.65 eV"}, "hole barrier": {"bar": "missed, with an error in a change of substrate of 0.80 eV, against a bar of 0.40 and 1.71 for predicting no change", "least_change_taken_as_resolved": "0.8 eV"}}, "failed": {"a barrier's change between two metals on one substrate": "an error of 0.44 eV, against a bar of 0.40 and 0.38 for predicting no change", "work of separation": "an error in a change of 1.04 J/m², against a bar of 0.45 and 0.54 for predicting no change"}}, "warnings": ["Nothing tests how far the two crystals would react in time, or whether this interface could be grown. Other faces, endings or oxygen contents can give very different values."], "caution": "Some of these results are doubtful; see the notes after them.", "substrate": {"formula": "Ga2O3", "space_group": "R-3c", "lattice_lengths_A": [4.985, 4.985, 13.421], "face": "(0001)", "cells_in_the_ending": 1, "outer_planes_before_relaxing": "Ga, O₃ at 0.8 Å, Ga at 1.6 Å, Ga at 2.2 Å", "on_the_relaxed_bare_face": "each element's outermost atom lies at a depth of 0.0 Å for Ga and 0.1 Å for O", "hse06_gap_eV": 4.63, "r2scan_rvv10_gap_without_spin_orbit_coupling_eV": 3.53, "spin_orbit_coupling_included": true, "bare_ionisation_energy_eV": 7.95, "bare_electron_affinity_eV": 3.31}, "film": {"formula": "Cu", "space_group": "Fm-3m", "lattice_lengths_A": [3.569, 3.569, 3.569], "face": "(111)", "cells_in_the_ending": 1, "outer_planes_before_relaxing": "Cu, Cu at 2.1 Å", "note": "The lattice lengths are the unstrained crystal's, and the bare levels the strained film's.", "bare_work_function_eV": 4.96}, "fit": "4 cells of Cu(111) on 1 of Ga₂O₃(0001), with [1-10] along [1-210], in 21.5 Å² and 64 atoms; the film is strained by −1.2% and −1.2% in the plane and +0.9% along its normal", "values": {"electron_barrier_eV": 1.57, "hole_barrier_eV": 3.06, "work_of_separation_J_per_m2": 1.28, "shortest_distance_across_A": 2.29, "interface_dipole_eV": 0.08}, "standard_errors": {}, "definitions": {"electron_barrier_eV": "The substrate's conduction edge less the Fermi level.", "hole_barrier_eV": "The Fermi level less the substrate's valence edge.", "work_of_separation_J_per_m2": "The energy to part the interface into two relaxed slabs, with the film still strained.", "shortest_distance_across_A": "The shortest distance between an atom of the substrate and one of the film.", "interface_dipole_eV": "How far joining raises the film's levels against the substrate's, from where a common vacuum level puts them."}, "search": ["the learned potential PET-MAD, with D3's dispersion, relaxed 32 placings, and has a work of separation of 1.57 J/m² for this one", "Ga₂O₃ ends, before relaxing and in one cell of its face, in Ga, O₃ at 0.8 Å, Ga at 1.6 Å, Ga at 2.2 Å"], "other_endings": [], "bonding": "shortest distance across 2.29 Å (Cu–Ga, the film's atom first); contacts within 1.17 times their covalent radii and 0.7 Å of both atoms' shortest: Cu–Ga 4.6 per nm² at 2.29 Å", "structure": {"cell_A": [[4.985, 0.0, 0.0], [-2.493, 4.318, 0.0], [0.0, 0.0, 43.2]], "symbols": "Ga O O O Ga Ga O O O Ga Ga O O O Ga Ga O O O Ga Ga O O O Ga Ga O O O Ga Ga O O O Ga Ga O O O Ga Cu Cu Cu Cu Cu Cu Cu Cu Cu Cu Cu Cu Cu Cu Cu Cu Cu Cu Cu Cu Cu Cu Cu Cu", "substrate_atoms": 40, "positions_from_the_learned_potential_A": [[-0.0, 2.88, 7.36], [1.77, 2.94, 7.49], [1.55, 0.06, 7.49], [4.15, 1.32, 7.5], [2.49, 1.44, 8.38], [4.98, 0.0, 8.74], [3.26, 2.78, 9.73], [0.95, 1.43, 9.73], [3.27, 0.11, 9.73], [-0.0, 2.88, 10.59], [2.49, 1.44, 11.15], [-0.76, 1.57, 11.98], [1.51, 2.88, 11.98], [-0.76, 4.19, 11.98], [2.49, 4.32, 12.81], [-0.0, 2.88, 13.4], [0.76, 1.31, 14.22], [0.98, 4.32, 14.22], [3.25, 3.01, 14.22], [2.49, 1.44, 15.04], [2.49, 4.32, 15.63], [1.74, 0.13, 16.46], [4.01, 1.44, 16.46], [1.74, 2.75, 16.46], [-0.0, 2.88, 17.28], [2.49, 1.44, 17.87], [0.76, 4.19, 18.71], [-1.51, 2.88, 18.71], [0.76, 1.57, 18.71], [0.0, 0.0, 19.49], [0.0, 2.88, 20.1], [1.73, 2.98, 20.96], [1.54, 0.0, 20.96], [4.21, 1.33, 20.96], [2.49, 1.44, 21.91], [-2.49, 4.32, 22.25], [3.19, 2.82, 23.2], [0.95, 1.35, 23.21], [3.34, 0.14, 23.21], [0.0, 2.88, 23.61], [2.47, 1.43, 35.84], [3.72, 2.15, 33.79], [2.48, 2.87, 31.75], [2.48, 1.44, 29.75], [3.69, 2.13, 27.68], [2.54, 2.87, 25.45], [-0.02, 1.43, 35.84], [1.22, 2.15, 33.79], [-0.02, 2.87, 31.75], [-0.01, 1.43, 29.68], [1.28, 2.14, 27.69], [-0.01, 2.87, 25.89], [1.22, 3.59, 35.84], [2.47, 4.31, 33.79], [3.72, 0.71, 31.75], [1.23, 3.6, 29.68], [2.48, 4.32, 27.51], [3.7, 0.67, 25.44], [-1.27, 3.59, 35.84], [-0.02, 4.31, 33.79], [1.23, 0.71, 31.75], [-1.27, 3.6, 29.67], [2.47, 0.04, 27.68], [1.22, 0.77, 25.45]], "relaxed_positions_A": [[-0.0, 2.88, 7.36], [1.77, 2.94, 7.49], [1.55, 0.06, 7.49], [4.15, 1.32, 7.5], [2.49, 1.44, 8.38], [4.98, 0.0, 8.74], [3.26, 2.78, 9.73], [0.95, 1.43, 9.73], [3.27, 0.11, 9.73], [-0.0, 2.88, 10.59], [2.49, 1.44, 11.15], [-0.76, 1.57, 11.98], [1.51, 2.88, 11.98], [-0.76, 4.19, 11.98], [2.49, 4.32, 12.81], [0.0, 2.88, 13.4], [0.76, 1.31, 14.22], [0.98, 4.32, 14.22], [3.25, 3.01, 14.22], [2.49, 1.44, 15.04], [2.49, 4.32, 15.63], [1.74, 0.13, 16.46], [4.01, 1.44, 16.46], [1.74, 2.75, 16.46], [0.0, 2.88, 17.28], [2.49, 1.44, 17.87], [0.76, 4.19, 18.69], [-1.51, 2.88, 18.69], [0.75, 1.57, 18.69], [0.0, -0.0, 19.49], [0.0, 2.88, 20.1], [1.73, 2.98, 20.93], [1.55, 0.01, 20.93], [4.21, 1.33, 20.93], [2.5, 1.44, 21.91], [-2.49, 4.32, 22.24], [3.21, 2.82, 23.17], [0.95, 1.36, 23.17], [3.35, 0.14, 23.19], [0.01, 2.88, 23.62], [2.42, 1.45, 35.91], [3.67, 2.17, 33.86], [2.43, 2.9, 31.82], [2.45, 1.45, 29.8], [3.69, 2.12, 27.72], [2.52, 2.86, 25.5], [-0.07, 1.45, 35.91], [1.18, 2.17, 33.86], [-0.07, 2.9, 31.82], [-0.05, 1.44, 29.74], [1.26, 2.13, 27.73], [-0.02, 2.87, 25.91], [1.18, 3.61, 35.91], [2.42, 4.33, 33.86], [3.67, 0.74, 31.82], [1.2, 3.61, 29.74], [2.47, 4.31, 27.57], [3.69, 0.67, 25.47], [-1.32, 3.61, 35.91], [-0.07, 4.33, 33.86], [1.18, 0.74, 31.82], [-1.3, 3.61, 29.74], [2.47, 0.03, 27.72], [1.21, 0.76, 25.51]], "largest_force_eV_per_A": 0.041}, "notes_on_the_results": {"known_limit": "Against measurements of liquid metals on crystals with a gap, this method's works of separation did worse than predicting no change. They are those of ideal, clean faces, and can be many times the measured ones, above all on diamond, SiC and nitrides. Our DFT code often warns that a k-mesh, which is shifted off Γ, lacks the crystal's symmetry. For 107 bulk crystals with that warning, the HSE06 gaps were within 0.1 eV of VASP's. Its effect on the slabs is untested. "}, "run_times": ["structure search with the learned potential PET-MAD and D3 (64 atoms): 173 s on 16 vCPUs (AMD EPYC).", "r²SCAN+rVV10 potentials and edges of a bulk crystal in our DFT code (10 atoms): 5 s on 16 vCPUs (AMD EPYC).", "HSE06 band edges of a bulk crystal in our DFT code (10 atoms): 7 s on 16 vCPUs (AMD EPYC).", "r²SCAN+rVV10 relaxation of a slab in our DFT code, 3 runs (24 to 64 atoms): 24 to 267 s each on 16 vCPUs (AMD EPYC).", "r²SCAN+rVV10 single point of a slab in our DFT code, 3 runs (24 to 64 atoms): 25 to 209 s each on 16 vCPUs (AMD EPYC)."]}